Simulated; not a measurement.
{"formula": "Ca7Ge2NbN9", "space_group": "P2_1/m", "property": "Bader charges", "method": {"name": "r²SCAN, with Bader's analysis of the density", "program": "our DFT code", "known_error": "In our tests on over 100 crystals, our DFT code's and VASP's mean charges of an element differed by 0.01 e in the median, and by about 0.3 e at most, in perchlorates, where our DFT code's match a calculation with all the electrons."}, "notes": ["Sites are numbered by element in the order of the structure's list, and are given only where an element's atoms differ by 0.05 e or more.", "A Bader charge is not an oxidation state: in a salt it's usually smaller, and in an alloy it also counts how the atoms share the space.", "Our own script averages the atoms' charges, and gives any maximum of the density on a bond between two like atoms of a non-metal or metalloid to those atoms.", "The remaining notes are on the crystal's structure and ground state.", "The gap in r²SCAN is typically 20 to 30% too narrow, by our tests."], "structure": {"cell": {"a": 6.064, "b": 10.076, "c": 9.06, "beta": 92.86}, "sites": [["Ca", "2e", 0.0869, 0.25, 0.2006], ["Ca", "4f", 0.0687, 0.5767, 0.1701], ["Ca", "4f", 0.2482, 0.0769, 0.5063], ["Ca", "4f", 0.4288, 0.5602, 0.835], ["Ge", "2e", 0.3202, 0.25, 0.945], ["Ge", "2e", 0.5445, 0.25, 0.7211], ["Nb", "2e", 0.7219, 0.25, 0.4355], ["N", "2e", 0.2301, 0.25, 0.7361], ["N", "2e", 0.4444, 0.25, 0.3316], ["N", "2e", 0.6371, 0.25, 0.9274], ["N", "4f", 0.117, 0.6011, 0.6575], ["N", "4f", 0.2275, 0.0926, 0.0246], ["N", "4f", 0.36, 0.6042, 0.3747]], "relaxed_in": "r²SCAN", "starting_structure": "a guess, made by putting other elements into another crystal's structure, and relaxing or resizing it with learned potentials"}, "values": {"mean_charges_e": {"Ca": 1.48, "Ge": 1.84, "Nb": 2.24, "N": -1.81}, "charges_of_unlike_sites_e": {"Ca1": 1.43, "Ca2": 1.49, "Ca3": 1.48, "Ca4": 1.49, "N1": -1.8, "N2": -1.7, "N3": -1.78, "N4": -1.82, "N5": -1.85, "N6": -1.82}, "mean_basin_volumes_Å3": {"Ca": 12.6, "Ge": 9.1, "Nb": 11.9, "N": 17.6}}, "ground_state": {"method": "r²SCAN", "program": "our DFT code", "energy_above_hull_meV_per_atom": 0, "magnetic_order": "none"}, "run_times": {"this_property": ["Our DFT code, r²SCAN single point with Bader charges (38 atoms, 72 k-points): 27 s on 16 vCPUs (AMD EPYC)."]}}